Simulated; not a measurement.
{"material": "P4₂/mnm MnO₂(101) on R-3 NiTiO₃(0001)", "family": "junctions of semiconductors and insulators", "design": {"substrate": "NiTiO3", "film": "MnO2", "fit": 1}, "method": "One abrupt interface between two stoichiometric slabs in vacuum, at 0 K, with the film strained to the substrate. Indices are on the axes of each space group's standard setting. Each crystal was relaxed beforehand in r²SCAN+rVV10 in VASP. The learned potential PET-MAD ranked its faces and endings, and with D3 chose the arrangement, and but for magnetic metals and some other magnets set the film's thinning and inner displacements and each slab's far face, which DFT holds as they are. r²SCAN+rVV10 in our DFT code (PAW, 480 eV, dipole correction) relaxed up to 6 Å on each side of the interface, and the same atoms of each slab alone, for up to three pairs of endings. The values are those of the pair with the highest work of separation less the cost of its two cuts, which is the potential's less what the bare slabs gain in DFT. Band edges are those of the unstrained bulk crystals in HSE06, plus any spin–orbit shift from r²SCAN in VASP, lined up by the atoms' potentials in each slab's middle, and followed to the interface along any field there.", "check_against_measurements": {"summary": "The valence offsets were compared with published measurements on 103 pairs, whatever face was measured, and the conduction offsets on 40, many of them derived from measured gaps. They were 0.91 and 0.93 eV off (root mean square). Half of the valence offsets were within 0.38 eV, but 19 missed by over 1 eV, and the worst by 3.9 eV. Sorted afterwards, those with a face that is said to be made neutral by a partly filled plane, or with a warning of a field, did no better than predicting no change, and those with a gap of over 6 eV were about 1.2 eV off. The work and the dipole are unchecked. About a fifth of the library was added after this comparison: most of its magnets, ordered alloys and semimetals, every crystal of over 24 atoms, and those with Pr, Nd or a noble gas.", "properties": {"valence offset": {"bar": "missed, with a mean error in a change of 0.92 eV, against a bar of 0.35 and 1.76 for predicting no change", "least_change_taken_as_resolved": "0.95 eV"}, "conduction offset": {"bar": "missed, with a mean error in a change of 0.70 eV, against a bar of 0.35 and 1.42 for predicting no change", "least_change_taken_as_resolved": "0.95 eV"}}}, "known_limit": "Our DFT code often warns that a k-mesh, which is shifted off Γ, lacks the crystal's symmetry. For 107 bulk crystals with that warning, the HSE06 gaps were within 0.1 eV of VASP's. Its effect on the slabs is untested.", "warnings": ["HSE06 can miss a magnet's gap by over 1 eV. It makes those of iron(III)'s and chromium(III)'s oxides too wide, and those of manganese(II)'s compounds too narrow.", "Only one relative direction of the two magnets' spins was tried.", "Nothing tests how far the two crystals would react in time, or whether this interface could be grown. Other faces, endings or oxygen contents can give very different values."], "caution": "Some of these results are doubtful; see the notes after them.", "substrate": {"formula": "NiTiO3", "space_group": "R-3", "lattice_lengths_A": [5.018, 5.018, 13.658], "face": "(0001)", "cells_in_the_ending": 1, "outer_planes_before_relaxing": "Ni, O₃ at 0.9 Å, Ti at 1.7 Å, Ti at 2.4 Å", "on_the_relaxed_bare_face": "each element's outermost atom lies at a depth of 0.0 Å for Ni, 0.5 Å for O and 1.3 Å for Ti", "hse06_gap_eV": 4.17, "r2scan_rvv10_gap_without_spin_orbit_coupling_eV": 2.34, "spin_orbit_coupling_included": false, "bare_ionisation_energy_eV": 6.54, "bare_electron_affinity_eV": 2.37}, "film": {"formula": "MnO2", "space_group": "P4_2/mnm", "lattice_lengths_A": [4.381, 4.381, 2.862], "face": "(101)", "cells_in_the_ending": 1, "outer_planes_before_relaxing": "O₂, Mn₂ at 0.7 Å, O₂ at 1.5 Å, O₂ at 2.4 Å", "on_the_relaxed_bare_face": "each element's outermost atom lies at a depth of 0.0 Å for O and 0.8 Å for Mn", "space_group_note": "The group is that without the spins. The cell was relaxed in a magnetic order of lower symmetry.", "note": "The lattice lengths are the unstrained crystal's, and the bare levels the strained film's.", "hse06_gap_eV": 1.77, "r2scan_rvv10_gap_without_spin_orbit_coupling_eV": 0.38, "spin_orbit_coupling_included": false, "bare_ionisation_energy_eV": 7.96, "bare_electron_affinity_eV": 6.19}, "fit": "2 cells of MnO₂(101) on 2 of NiTiO₃(0001), with [10-1] along [2-1-10], in 43.6 Å² and 188 atoms; the film is strained by −0.8% and −4.1% in the plane and +1.7% along its normal", "values": {"valence_offset_eV": -0.42, "conduction_offset_eV": -2.81, "work_of_separation_J_per_m2": 1.0, "shortest_distance_across_A": 1.86, "interface_dipole_eV": 1.0, "alignment": "staggered (type II), with the lower conduction edge in MnO₂ and the higher valence edge in NiTiO₃"}, "standard_errors": {"valence_offset_eV": 0.2, "conduction_offset_eV": 0.2, "interface_dipole_eV": 0.2}, "definitions": {"valence_offset_eV": "The film's valence edge less the substrate's.", "conduction_offset_eV": "The film's conduction edge less the substrate's.", "work_of_separation_J_per_m2": "The energy to part the interface into two relaxed slabs, with the film still strained.", "shortest_distance_across_A": "The shortest distance between an atom of the substrate and one of the film.", "interface_dipole_eV": "How far joining raises the film's levels against the substrate's, from where a common vacuum level puts them.", "standard_errors": "Rough allowances for tied endings, a field in a slab, charge in r²SCAN's bands or a semimetal's gap on the k-mesh. They aren't statistical, and leave out the method's own error."}, "search": ["the learned potential PET-MAD, with D3's dispersion, relaxed 32 placings, and has a work of separation of 1.19 J/m² for this one", "NiTiO₃ ends, before relaxing and in one cell of its face, in Ni, O₃ at 0.9 Å, Ti at 1.7 Å, Ti at 2.4 Å", "MnO₂ ends, before relaxing and in one cell of its face, in O₂, Mn₂ at 0.7 Å, O₂ at 1.5 Å, O₂ at 2.4 Å", "the potential has no spin, and was given Mg in place of Ni and Ge in place of Mn"], "other_endings": [], "bonding": "shortest distance across 1.86 Å (O–Ni, the film's atom first); contacts within 1.17 times their covalent radii and 0.7 Å of both atoms' shortest: O–Ni 4.6 per nm² at 1.86–1.94 Å", "magnetism": ["bulk NiTiO₃ is antiferromagnetic, with 1.6 µB on Ni, which came lowest from 8 collinear starts in VASP's r²SCAN before it was relaxed, by 3 meV for each magnetic atom; longer and non-collinear orders weren't tried, and the real crystal's may differ", "in our DFT code's spheres, which differ from VASP's, its magnetic atoms nearest the interface have 1.6 to 1.8 µB on Ni, against 1.5 µB on Ni at the bare face; inside the slab they have 1.6 µB on Ni", "NiTiO₃'s cells are counted as magnetic ones, and its slab's moments needn't cancel", "bulk MnO₂ is antiferromagnetic, with 2.7 µB on Mn, which came lowest from 7 collinear starts in VASP's r²SCAN before it was relaxed, by 5 meV for each magnetic atom; longer and non-collinear orders weren't tried, and the real crystal's may differ", "in our DFT code's spheres, which differ from VASP's, its magnetic atoms nearest the interface have 2.2 to 3.0 µB on Mn, against 2.2 µB on Mn at the bare face; inside the slab they have 2.3 to 2.4 µB on Mn", "MnO₂'s cells are counted as magnetic ones, and its slab's moments needn't cancel", "with spins started as in the bulk, the joined cell has 0.0 µB, and its parts 0.0"], "moments_of_the_structures_atoms_bohr_magnetons": [1.55, 0.08, 0.08, 0.08, 0.01, -0.04, -0.07, -0.07, -0.07, -1.62, -1.63, -0.07, -0.07, -0.07, -0.04, 0.05, 0.07, 0.07, 0.07, 1.62, 1.62, 0.07, 0.07, 0.07, 0.04, -0.04, -0.07, -0.07, -0.07, -1.61, -1.61, -0.06, -0.06, -0.07, -0.04, 0.01, 0.18, 0.07, 0.05, 1.57, 1.55, 0.08, 0.08, 0.08, 0.01, -0.04, -0.07, -0.07, -0.07, -1.62, -1.63, -0.07, -0.07, -0.07, -0.04, 0.05, 0.07, 0.07, 0.07, 1.62, 1.62, 0.07, 0.07, 0.07, 0.04, -0.04, -0.07, -0.07, -0.07, -1.61, -1.61, -0.06, -0.07, -0.06, -0.05, 0.01, 0.07, 0.14, 0.18, 1.85, -0.01, 0.01, 2.25, -2.25, -0.05, 0.05, -0.0, 0.0, 2.35, -2.35, -0.03, 0.03, -0.04, 0.04, 2.34, -2.35, -0.04, 0.04, -0.04, 0.04, 2.34, -2.35, -0.04, 0.04, -0.04, 0.04, 2.34, -2.35, -0.04, 0.04, -0.04, 0.04, 2.34, -2.35, -0.04, 0.04, -0.04, 0.04, 2.34, -2.36, -0.04, 0.04, -0.05, 0.02, 2.31, -2.32, -0.03, 0.02, -0.03, 0.03, 2.29, -2.24, -0.02, 0.05, -0.01, 0.01, 2.25, -2.25, -0.05, 0.05, -0.0, 0.0, 2.35, -2.35, -0.03, 0.03, -0.04, 0.04, 2.34, -2.35, -0.04, 0.04, -0.04, 0.04, 2.34, -2.35, -0.04, 0.04, -0.04, 0.04, 2.34, -2.35, -0.04, 0.04, -0.04, 0.04, 2.34, -2.35, -0.04, 0.04, -0.04, 0.04, 2.33, -2.35, -0.04, 0.03, -0.02, 0.04, 2.26, -2.3, -0.06, 0.03, -0.01, 0.07, 2.21, -2.98, 0.16, 0.09], "structure": {"cell_A": [[5.018, 0.0, 0.0], [0.0, 8.692, 0.0], [0.0, 0.0, 53.76]], "symbols": "Ni O O O Ti Ti O O O Ni Ni O O O Ti Ti O O O Ni Ni O O O Ti Ti O O O Ni Ni O O O Ti Ti O O O Ni Ni O O O Ti Ti O O O Ni Ni O O O Ti Ti O O O Ni Ni O O O Ti Ti O O O Ni Ni O O O Ti Ti O O O Ni O O Mn Mn O O O O Mn Mn O O O O Mn Mn O O O O Mn Mn O O O O Mn Mn O O O O Mn Mn O O O O Mn Mn O O O O Mn Mn O O O O Mn Mn O O O O Mn Mn O O O O Mn Mn O O O O Mn Mn O O O O Mn Mn O O O O Mn Mn O O O O Mn Mn O O O O Mn Mn O O O O Mn Mn O O O O Mn Mn O O", "substrate_atoms": 80, "positions_from_the_learned_potential_A": [[2.51, 1.45, 6.82], [1.62, 3.08, 7.18], [4.36, 1.4, 7.18], [4.05, 4.21, 7.17], [5.02, 2.9, 8.01], [5.02, 8.69, 8.51], [0.84, 4.21, 9.38], [0.72, 1.51, 9.38], [3.46, 2.97, 9.38], [2.51, 1.45, 10.34], [5.02, 2.9, 10.87], [1.69, 0.14, 11.81], [1.79, 2.81, 11.81], [4.05, 1.39, 11.81], [2.51, 4.35, 12.61], [2.51, 1.45, 13.22], [0.82, 1.31, 14.02], [3.23, 2.98, 14.02], [3.48, 0.06, 14.02], [0.0, 2.9, 14.96], [5.02, 0.0, 15.42], [4.2, 1.59, 16.36], [4.3, 4.26, 16.36], [1.54, 2.84, 16.36], [2.51, 1.45, 17.16], [5.02, 2.9, 17.78], [3.33, 2.76, 18.57], [3.23, 0.09, 18.57], [0.97, 1.51, 18.57], [2.51, 4.35, 19.56], [2.51, 1.46, 20.1], [1.64, 3.06, 20.99], [4.32, 1.39, 20.98], [4.05, 4.24, 20.99], [5.02, 2.9, 21.92], [0.03, 0.0, 22.35], [0.86, 4.22, 23.23], [0.73, 1.5, 23.13], [3.44, 2.98, 23.23], [2.53, 1.37, 23.81], [5.02, 5.8, 6.82], [4.13, 7.43, 7.18], [1.85, 5.75, 7.18], [1.54, 8.56, 7.17], [2.51, 7.24, 8.01], [2.51, 4.35, 8.51], [3.35, 8.56, 9.38], [3.23, 5.86, 9.38], [0.95, 7.32, 9.38], [5.02, 5.8, 10.34], [2.51, 7.24, 10.87], [4.2, 4.49, 11.81], [4.3, 7.16, 11.81], [1.54, 5.74, 11.81], [0.0, 8.69, 12.61], [5.02, 5.79, 13.22], [3.33, 5.65, 14.02], [0.72, 7.33, 14.02], [0.97, 4.4, 14.02], [2.51, 7.24, 14.96], [2.51, 4.35, 15.42], [1.69, 5.94, 16.36], [1.79, 8.61, 16.36], [4.05, 7.19, 16.36], [0.0, 5.79, 17.16], [2.51, 7.24, 17.78], [0.82, 7.1, 18.57], [0.72, 4.43, 18.57], [3.48, 5.85, 18.57], [0.0, 8.69, 19.54], [5.02, 5.78, 20.1], [4.18, 7.4, 20.97], [1.81, 5.73, 20.99], [1.57, 8.59, 20.96], [2.54, 7.23, 21.88], [2.5, 4.33, 22.4], [3.44, 8.49, 23.21], [3.24, 5.84, 23.13], [1.01, 7.39, 23.21], [0.02, 5.86, 23.81], [4.63, 3.26, 46.94], [2.12, 3.93, 46.94], [3.57, 0.14, 46.1], [1.06, 2.71, 46.1], [2.55, 1.71, 45.47], [0.04, 1.14, 45.47], [1.12, 3.33, 44.37], [3.63, 3.87, 44.37], [0.11, 0.37, 43.71], [2.62, 2.48, 43.71], [4.11, 1.7, 42.97], [1.6, 1.15, 42.96], [2.66, 3.31, 41.99], [0.15, 3.88, 41.98], [1.64, 0.34, 41.25], [4.15, 2.51, 41.25], [0.6, 1.69, 40.52], [3.11, 1.15, 40.52], [4.17, 3.33, 39.55], [1.67, 3.87, 39.54], [3.14, 0.34, 38.81], [0.63, 2.51, 38.81], [2.1, 1.69, 38.08], [4.61, 1.15, 38.08], [0.65, 3.33, 37.11], [3.17, 3.87, 37.1], [4.64, 0.34, 36.38], [2.13, 2.51, 36.38], [3.61, 1.69, 35.64], [1.09, 1.15, 35.65], [2.15, 3.33, 34.67], [4.67, 3.87, 34.67], [1.12, 0.34, 33.94], [3.63, 2.51, 33.94], [0.09, 1.69, 33.21], [2.59, 1.15, 33.21], [3.66, 3.33, 32.23], [1.16, 3.87, 32.23], [2.62, 0.34, 31.5], [0.11, 2.51, 31.5], [1.6, 1.7, 30.75], [4.11, 1.14, 30.74], [0.15, 3.32, 29.77], [2.66, 3.88, 29.77], [4.16, 0.3, 29.05], [1.64, 2.53, 29.07], [3.13, 1.68, 28.36], [0.62, 1.15, 28.34], [1.72, 3.31, 27.29], [4.23, 3.88, 27.29], [0.7, 0.52, 26.62], [3.27, 2.37, 26.69], [4.66, 1.75, 25.81], [2.16, 1.18, 25.8], [4.63, 7.61, 46.94], [2.12, 8.28, 46.94], [3.57, 4.48, 46.1], [1.06, 7.06, 46.1], [2.55, 6.05, 45.47], [0.04, 5.49, 45.47], [1.12, 7.67, 44.37], [3.63, 8.21, 44.37], [0.11, 4.72, 43.71], [2.62, 6.82, 43.71], [4.11, 6.05, 42.97], [1.6, 5.5, 42.96], [2.66, 7.66, 41.99], [0.15, 8.23, 41.98], [1.64, 4.69, 41.25], [4.15, 6.86, 41.25], [0.6, 6.04, 40.52], [3.11, 5.5, 40.52], [4.17, 7.68, 39.55], [1.67, 8.22, 39.54], [3.14, 4.69, 38.81], [0.63, 6.86, 38.81], [2.1, 6.04, 38.08], [4.61, 5.5, 38.08], [0.65, 7.68, 37.11], [3.17, 8.22, 37.1], [4.64, 4.69, 36.38], [2.13, 6.86, 36.38], [3.61, 6.04, 35.64], [1.09, 5.5, 35.65], [2.15, 7.68, 34.67], [4.67, 8.22, 34.67], [1.12, 4.69, 33.94], [3.63, 6.86, 33.94], [0.09, 6.04, 33.21], [2.59, 5.5, 33.21], [3.66, 7.68, 32.23], [1.16, 8.22, 32.23], [2.62, 4.69, 31.5], [0.11, 6.86, 31.5], [1.6, 6.06, 30.74], [4.11, 5.5, 30.75], [0.15, 7.67, 29.76], [2.66, 8.22, 29.76], [4.15, 4.67, 29.07], [1.65, 6.89, 29.05], [3.13, 6.04, 28.34], [0.62, 5.52, 28.36], [1.7, 7.68, 27.22], [4.21, 8.21, 27.23], [0.75, 4.82, 26.69], [3.21, 6.68, 26.61], [4.67, 6.02, 25.8], [2.15, 5.44, 25.81]], "relaxed_positions_A": [[2.51, 1.45, 6.82], [1.62, 3.08, 7.18], [4.36, 1.4, 7.18], [4.05, 4.21, 7.17], [5.02, 2.9, 8.01], [5.02, 8.69, 8.51], [0.84, 4.21, 9.38], [0.72, 1.51, 9.38], [3.46, 2.97, 9.38], [2.51, 1.45, 10.34], [5.02, 2.9, 10.87], [1.69, 0.14, 11.81], [1.79, 2.81, 11.81], [4.05, 1.39, 11.81], [2.51, 4.35, 12.61], [2.51, 1.45, 13.22], [0.82, 1.31, 14.02], [3.23, 2.98, 14.02], [3.48, 0.06, 14.02], [0.0, 2.9, 14.96], [5.02, 0.0, 15.42], [4.2, 1.59, 16.36], [4.3, 4.26, 16.36], [1.54, 2.84, 16.36], [2.51, 1.45, 17.16], [5.02, 2.9, 17.78], [3.33, 2.76, 18.57], [3.23, 0.09, 18.57], [0.97, 1.51, 18.57], [2.51, 4.35, 19.54], [2.51, 1.46, 19.98], [1.67, 3.06, 20.95], [4.31, 1.4, 20.94], [4.07, 4.28, 20.93], [5.02, 2.9, 21.83], [0.03, 0.04, 22.31], [0.84, 4.31, 23.15], [0.79, 1.51, 23.08], [3.43, 2.96, 23.11], [2.56, 1.44, 23.87], [5.02, 5.8, 6.82], [4.13, 7.43, 7.18], [1.85, 5.75, 7.18], [1.54, 8.56, 7.17], [2.51, 7.24, 8.01], [2.51, 4.35, 8.51], [3.35, 8.56, 9.38], [3.23, 5.86, 9.38], [0.95, 7.32, 9.38], [5.02, 5.8, 10.34], [2.51, 7.24, 10.87], [4.2, 4.49, 11.81], [4.3, 7.16, 11.81], [1.54, 5.74, 11.81], [0.0, 8.69, 12.61], [5.02, 5.79, 13.22], [3.33, 5.65, 14.02], [0.72, 7.33, 14.02], [0.97, 4.4, 14.02], [2.51, 7.24, 14.96], [2.51, 4.35, 15.42], [1.69, 5.94, 16.36], [1.79, 8.61, 16.36], [4.05, 7.19, 16.36], [0.0, 5.79, 17.16], [2.51, 7.24, 17.78], [0.82, 7.1, 18.57], [0.72, 4.43, 18.57], [3.48, 5.85, 18.57], [0.01, 8.7, 19.53], [5.03, 5.79, 19.98], [4.2, 7.39, 20.92], [1.81, 5.75, 20.95], [1.58, 8.62, 20.93], [2.56, 7.27, 21.8], [2.54, 4.36, 22.31], [3.39, 8.59, 23.11], [3.34, 5.86, 23.07], [0.95, 7.31, 23.15], [0.04, 5.86, 23.81], [4.6, 3.24, 46.79], [2.09, 3.91, 46.79], [3.55, 0.11, 45.95], [1.04, 2.69, 45.95], [2.52, 1.69, 45.32], [0.02, 1.12, 45.32], [1.1, 3.3, 44.22], [3.61, 3.85, 44.22], [0.09, 0.35, 43.56], [2.6, 2.45, 43.56], [4.08, 1.68, 42.81], [1.57, 1.13, 42.81], [2.63, 3.29, 41.83], [0.12, 3.86, 41.83], [1.61, 0.32, 41.1], [4.12, 2.49, 41.1], [0.58, 1.67, 40.37], [3.08, 1.13, 40.37], [4.15, 3.31, 39.39], [1.64, 3.85, 39.39], [3.11, 0.32, 38.66], [0.6, 2.49, 38.66], [2.08, 1.67, 37.93], [4.58, 1.13, 37.93], [0.63, 3.31, 36.96], [3.15, 3.85, 36.95], [4.61, 0.32, 36.22], [2.1, 2.49, 36.22], [3.58, 1.67, 35.49], [1.07, 1.13, 35.49], [2.13, 3.31, 34.52], [4.65, 3.85, 34.51], [1.1, 0.32, 33.79], [3.61, 2.49, 33.79], [0.06, 1.67, 33.05], [2.57, 1.13, 33.06], [3.63, 3.31, 32.08], [1.13, 3.85, 32.08], [2.6, 0.32, 31.35], [0.09, 2.49, 31.35], [1.59, 1.69, 30.62], [4.1, 1.11, 30.61], [0.12, 3.29, 29.66], [2.63, 3.86, 29.67], [4.13, 0.26, 28.92], [1.61, 2.53, 28.94], [3.13, 1.68, 28.23], [0.62, 1.12, 28.23], [1.67, 3.3, 27.24], [4.17, 3.87, 27.21], [0.67, 0.44, 26.58], [3.23, 2.39, 26.61], [4.62, 1.68, 25.78], [2.12, 1.16, 25.74], [4.6, 7.59, 46.79], [2.09, 8.25, 46.79], [3.55, 4.46, 45.95], [1.04, 7.03, 45.95], [2.52, 6.03, 45.32], [0.02, 5.46, 45.32], [1.1, 7.65, 44.22], [3.61, 8.19, 44.22], [0.09, 4.7, 43.56], [2.6, 6.8, 43.56], [4.08, 6.02, 42.81], [1.57, 5.47, 42.81], [2.63, 7.63, 41.83], [0.12, 8.21, 41.83], [1.61, 4.66, 41.1], [4.12, 6.84, 41.1], [0.58, 6.02, 40.37], [3.08, 5.48, 40.37], [4.15, 7.65, 39.39], [1.64, 8.19, 39.39], [3.11, 4.66, 38.66], [0.6, 6.84, 38.66], [2.08, 6.02, 37.93], [4.58, 5.48, 37.93], [0.63, 7.65, 36.96], [3.15, 8.19, 36.95], [4.61, 4.66, 36.22], [2.1, 6.84, 36.22], [3.58, 6.02, 35.49], [1.07, 5.48, 35.49], [2.13, 7.65, 34.52], [4.65, 8.19, 34.51], [1.1, 4.66, 33.79], [3.61, 6.84, 33.79], [0.06, 6.02, 33.05], [2.57, 5.48, 33.06], [3.63, 7.65, 32.08], [1.13, 8.19, 32.08], [2.6, 4.66, 31.35], [0.09, 6.84, 31.35], [1.59, 6.04, 30.61], [4.11, 5.45, 30.63], [0.12, 7.63, 29.65], [2.63, 8.22, 29.65], [4.1, 4.67, 28.91], [1.65, 6.86, 28.9], [3.12, 6.02, 28.27], [0.6, 5.5, 28.18], [1.67, 7.65, 27.18], [4.19, 8.2, 27.2], [0.74, 4.75, 26.57], [3.18, 6.75, 26.41], [4.67, 5.97, 25.62], [2.11, 5.42, 25.74]], "largest_force_eV_per_A": 0.066}, "notes_on_the_results": {"warnings": ["In r²SCAN's narrower gaps the two crystals' bands overlap, so charge that passes between them may make the offsets too small."]}, "run_times": ["structure search with the learned potential PET-MAD and D3 (188 atoms): 508 s on 16 vCPUs (AMD EPYC).", "r²SCAN+rVV10 potentials and edges of a bulk crystal in our DFT code, 2 runs (6 to 20 atoms): 7 to 50 s each on 16 vCPUs (AMD EPYC, Intel Xeon).", "HSE06 band edges of a bulk crystal in our DFT code (20 atoms): 26 s on 60 vCPUs (Intel Xeon).", "HSE06 band edges of a bulk crystal in our DFT code (6 atoms): 12 s on 16 vCPUs (AMD EPYC).", "r²SCAN+rVV10 relaxation of a slab in our DFT code, 3 runs (80 to 188 atoms): 334 to 3,133 s each on 16 vCPUs (AMD EPYC, Intel Xeon).", "r²SCAN+rVV10 single point of a slab in our DFT code (188 atoms): 581 s on 60 vCPUs (Intel Xeon).", "r²SCAN+rVV10 single point of a slab in our DFT code, 2 runs (80 to 108 atoms): 147 to 184 s each on 16 vCPUs (Intel Xeon)."]}